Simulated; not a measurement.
{"formula": "Cs3NbPoS3", "space_group": "R3m", "property": "band gap", "method": {"name": "HSE06, without phonons or spin–orbit coupling, but for the values that name the coupling", "program": "dft", "known_error": "We have no test against measurement on compounds of Po or At, and in our tests on 56 of Tl, Pb or Bi, HSE06 without spin–orbit coupling missed the measured gap by 0.5 eV on average, and was usually too wide."}, "notes": ["The change that spin–orbit coupling makes to the gap is from HSE06 made self-consistent with it.", "In our tests on 16 gaps under 4 eV, HSE06 with the coupling was 0.2 eV narrower than measured on average, and it can be 1 eV narrower in an ionic crystal.", "Coordinates of k are in the reciprocal axes of the conventional cell.", "The remaining notes are on the crystal's structure and ground state.", "Nearly all the compounds of Po from which the hull is built are copies of like elements' compounds, so a missing competing phase is likelier than usual."], "structure": {"cell": {"a": 11.386, "c": 8.463}, "sites": [["Cs", "9b", 0.145, 0.855, 0], ["Nb", "3a", 0, 0, 0.6252], ["Po", "3a", 0, 0, 0.2989], ["S", "9b", 0.225, 0.775, 0.3813]], "relaxed_in": "r²SCAN+rVV10", "starting_structure": "a guess, made by putting other elements into another crystal's structure, with its cell estimated from like compounds, by learned potentials and a fit to DFT's volumes"}, "values": {"band_gap_eV": 2.86, "gap_type": "indirect", "valence_top_at": "Γ", "conduction_bottom_at": "zone-boundary point k = (0, 1, 0.5)", "least_direct_gap_eV": 2.97, "least_direct_gap_at": "zone-boundary point k = (0, 1, 0.5)", "band_gap_with_spin_orbit_eV": 2.4, "least_direct_gap_with_spin_orbit_eV": 2.49}, "ground_state": {"method": "r²SCAN+rVV10", "program": "dft", "energy_above_hull_meV_per_atom": 86, "band_gap_eV": 2.35, "band_gap_with_spin_orbit_eV": 1.92, "magnetic_order": "none"}, "run_times": {"this_property": ["HSE06 single point with band energies, 2 runs (8 atoms, bands at 2 k-points): 21 s (3×3×3 k-mesh) and 33 s (28 k-points) on 16 vCPUs (Intel Xeon).", "HSE06+SOC single point with band energies (8 atoms, 3×3×3 k-mesh, bands at 2 k-points): 9.0 min on 16 vCPUs (Intel Xeon).", "Together these used 2.6 vCPU-hours."]}}